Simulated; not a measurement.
{"material": "amorphous Si₈₂Al₁₈ oxynitride with 22% N", "family": "silicate, aluminate and oxynitride glasses", "design": {"Al": 18, "Mg": 0, "Sr": 0, "La": 0, "Y": 0, "Sc": 0, "Ta": 0, "Ti": 0, "nitrogen": 22}, "nominal_atomic_percent": {"Si": 30.14, "Al": 6.62, "O": 49.33, "N": 13.91}, "method": "One small cell of this glass, which a learned potential quenched from the melt. r²SCAN in the DFT code relaxed the atoms without spin, in a cell whose volume the potential had set, and HSE06 was run on the result. A gap lies between a cell's highest filled and lowest empty levels at Γ, so tail and defect states count. The formation energy is from the elements' crystals and O₂ and N₂ molecules, with no correction. The quench is many orders of magnitude faster than any real melt's, and the glass has no hydrogen or pores, so a deposited film may be denser or lighter. This composition may crystallise, unmix or lose nitrogen when it is really melted.", "check_against_measurements": "None of these values has been checked against measurements.", "atoms_in_the_cell": {"Al": 5, "N": 11, "O": 39, "Si": 24}, "shows_crystalline_order": false, "formation_energy_ev_per_atom": -2.47, "r2scan_gap_ev": 4.327, "hse06_gap_ev": 5.354, "relaxation": {"converged": true, "steps": 6, "energy_change_ev": -0.117, "largest_force_left_ev_per_angstrom": 0.056}, "structure_from_the_learned_potential": {"cubic_cell_side_angstrom": 10.171, "positions_angstrom": {"Al": [[0.895, 1.119, 3.558], [0.2, 6.811, 1.919], [4.18, 6.135, 8.568], [8.427, 2.129, 3.616], [2.617, 7.997, 0.04]], "N": [[0.858, 4.238, 6.112], [8.951, 7.949, 1.543], [0.75, 7.706, 3.474], [3.951, 5.244, 0.01], [1.766, 4.108, 1.59], [6.529, 4.188, 0.343], [8.363, 5.239, 6.796], [9.551, 10.119, 3.425], [9.798, 0.299, 8.349], [7.861, 0.319, 6.875], [7.288, 2.06, 2.052]], "O": [[1.218, 8.877, 9.769], [1.964, 6.841, 5.667], [5.82, 3.836, 6.669], [7.257, 9.603, 1.815], [0.022, 9.127, 5.883], [9.876, 0.432, 0.811], [9.239, 3.384, 0.635], [2.322, 0.545, 2.814], [4.926, 0.237, 2.752], [6.258, 6.321, 5.567], [10.08, 2.52, 2.877], [6.068, 5.86, 8.275], [8.567, 3.232, 4.945], [4.146, 2.238, 8.268], [5.406, 1.27, 6.204], [3.352, 2.934, 6.062], [1.542, 6.474, 0.538], [9.703, 5.258, 2.35], [0.554, 6.18, 7.848], [8.434, 7.781, 4.673], [1.961, 1.227, 9.605], [3.322, 8.551, 4.004], [8.713, 7.905, 7.682], [6.563, 6.996, 0.528], [2.029, 3.764, 9.237], [7.642, 1.866, 9.386], [9.118, 2.8, 7.462], [7.038, 0.91, 4.206], [3.712, 7.714, 8.935], [1.115, 1.653, 5.205], [2.361, 3.479, 3.947], [4.098, 2.596, 0.486], [2.87, 6.019, 3.341], [6.493, 7.421, 3.106], [3.139, 5.406, 7.378], [4.448, 4.198, 2.408], [3.403, 8.708, 1.404], [6.18, 8.948, 5.357], [8.491, 5.869, 9.35]], "Si": [[7.684, 2.845, 0.555], [2.264, 4.963, 0.198], [4.838, 4.034, 0.821], [1.675, 5.663, 6.756], [0.697, 0.189, 9.657], [0.075, 3.831, 1.856], [1.892, 3.033, 5.42], [8.536, 1.441, 8.071], [6.822, 7.595, 4.706], [9.123, 6.34, 7.909], [4.713, 2.606, 6.808], [3.018, 2.439, 9.427], [6.642, 5.251, 6.737], [9.306, 3.861, 6.239], [6.602, 0.306, 5.736], [2.895, 4.483, 2.851], [9.136, 9.614, 1.837], [2.255, 7.305, 4.142], [9.209, 9.378, 7.162], [7.27, 7.819, 1.734], [3.459, 9.6, 2.721], [6.944, 5.694, 9.778], [9.804, 8.64, 4.368], [6.438, 0.712, 2.612]]}}, "structure_relaxed_by_dft": {"cubic_cell_side_angstrom": 10.171, "positions_angstrom": {"Al": [[0.92, 1.137, 3.536], [0.223, 6.811, 1.938], [4.164, 6.144, 8.566], [8.458, 2.066, 3.627], [2.638, 8.0, 0.007]], "N": [[0.862, 4.231, 6.099], [8.964, 7.951, 1.582], [0.767, 7.748, 3.473], [3.946, 5.248, 0.007], [1.776, 4.106, 1.578], [6.531, 4.175, 0.344], [8.361, 5.228, 6.784], [9.527, 10.166, 3.432], [9.808, 0.296, 8.347], [7.889, 0.333, 6.85], [7.309, 2.035, 2.048]], "O": [[1.218, 8.869, 9.77], [1.975, 6.829, 5.664], [5.79, 3.868, 6.677], [7.268, 9.601, 1.82], [0.042, 9.134, 5.876], [9.865, 0.417, 0.804], [9.229, 3.406, 0.647], [2.309, 0.505, 2.789], [4.921, 0.21, 2.74], [6.255, 6.354, 5.596], [10.088, 2.539, 2.878], [6.068, 5.871, 8.288], [8.568, 3.173, 4.966], [4.134, 2.278, 8.277], [5.438, 1.303, 6.226], [3.355, 2.915, 6.025], [1.544, 6.466, 0.508], [9.717, 5.261, 2.378], [0.551, 6.201, 7.819], [8.423, 7.814, 4.684], [1.957, 1.23, 9.63], [3.342, 8.529, 4.009], [8.71, 7.91, 7.664], [6.575, 6.972, 0.569], [2.005, 3.77, 9.232], [7.653, 1.855, 9.389], [9.133, 2.802, 7.481], [7.027, 0.897, 4.202], [3.702, 7.727, 8.881], [1.1, 1.642, 5.198], [2.343, 3.457, 3.919], [4.073, 2.601, 0.506], [2.83, 6.012, 3.32], [6.474, 7.441, 3.126], [3.128, 5.388, 7.392], [4.462, 4.206, 2.42], [3.405, 8.671, 1.398], [6.162, 8.962, 5.376], [8.491, 5.885, 9.34]], "Si": [[7.694, 2.835, 0.554], [2.258, 4.965, 0.188], [4.82, 4.04, 0.823], [1.68, 5.653, 6.745], [0.706, 0.177, 9.659], [0.09, 3.842, 1.862], [1.882, 3.023, 5.399], [8.549, 1.435, 8.072], [6.818, 7.621, 4.722], [9.121, 6.346, 7.887], [4.693, 2.621, 6.812], [3.0, 2.453, 9.437], [6.639, 5.256, 6.741], [9.313, 3.838, 6.24], [6.604, 0.312, 5.749], [2.899, 4.469, 2.844], [9.104, 9.634, 1.843], [2.262, 7.298, 4.145], [9.227, 9.383, 7.152], [7.284, 7.809, 1.763], [3.453, 9.556, 2.714], [6.948, 5.694, 9.786], [9.801, 8.664, 4.363], [6.42, 0.708, 2.619]]}}, "run_times": ["a learned potential's quench at 7 K/ps in LAMMPS, 4 melts to a run, 4 runs (400 atoms): 2,938 to 5,329 s each on 4 vCPUs (AMD EPYC, Intel Xeon).", "a learned potential's quench of 6 small cells in LAMMPS (79 atoms): 406 s on 4 vCPUs (AMD EPYC).", "r²SCAN relaxation, 6 runs (79 to 84 atoms): 17 to 74 s each on 16 vCPUs (AMD EPYC, Intel Xeon).", "r²SCAN single point, 6 runs (79 to 84 atoms): 6 to 12 s each on 16 vCPUs (AMD EPYC, Intel Xeon).", "HSE06 single point, 6 runs (79 to 84 atoms): 13 to 37 s each on 16 vCPUs (AMD EPYC, Intel Xeon)."]}